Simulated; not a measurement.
{"series": "Pairs of Zn on a site of Al with a defect on a site of O in α-Al2O3, at the charge -1", "what_changes": "the partner", "about": "These values are gathered from the members' own records, and the series may have further members that aren't given here. A pair of members is compared in the methods that have both. The methods disagree on it if two put it in opposite orders, each by more than any stated margin, and it's otherwise too close to tell if one is within that margin. Signs are counted likewise. A percentage is null where the mean size is within the margin. Agreement between methods doesn't show that they're right.", "quantities": [{"quantity": "the relaxation volume with the Fermi level tied to the valence band's edge, in Å³", "methods_and_checks": ["Plane-wave PAW DFT, from supercells' stresses, with each method on its own lattice. Against measurements, and as a share of their mean size, HSE06 missed the volumes of 12 dopants in Si, Ge, GaAs and diamond by 20% on average, the pressure shifts of 16 levels in Si, Ge, GaAs and InP by 19%, and the traceless dipoles of 6 defects in Si and diamond by 26%, with every clear sign right. Most of those levels' shifts are largely the band's own. No other host was checked, and so no oxide or nitride."], "members": [{"member": "C on a site of O", "HSE06": 10.8, "DD-r²SCAN": 10.6, "r²SCAN": 10.4}, {"member": "N on a site of O", "HSE06": 7.9, "DD-r²SCAN": 7.7, "r²SCAN": 7.4}, {"member": "a vacancy of O", "HSE06": 3.0, "DD-r²SCAN": 2.8, "r²SCAN": 2.7}], "agreement": {"margin": 0.7, "all methods": {"on_each_member's_sign": {"agree": 3, "disagree": 0}, "on_each_pair's_order": {"agree": 3, "disagree": 0}}, "DD-r²SCAN against HSE06": {"on_each_member's_sign": {"agree": 3, "disagree": 0}, "on_each_pair's_order": {"agree": 3, "disagree": 0}, "mean_difference": -0.2, "mean_absolute_difference_as_percent_of_the_mean_size": 2.8, "mean_absolute_difference_in_changes_between_members_as_percent_of_their_mean_size": 0.0}, "r²SCAN against HSE06": {"on_each_member's_sign": {"agree": 3, "disagree": 0}, "on_each_pair's_order": {"agree": 3, "disagree": 0}, "mean_difference": -0.4, "mean_absolute_difference_as_percent_of_the_mean_size": 5.5, "mean_absolute_difference_in_changes_between_members_as_percent_of_their_mean_size": 2.6}}}]}